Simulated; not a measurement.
{"formula": "BaNi5Ge2", "space_group": "Immm", "property": "plasma frequency and Fermi velocity", "method": {"name": "r²SCAN", "program": "The DFT code and BoltzTraP2 26.3.1", "known_error": "In our tests on 28 metals, its plasma frequencies missed the measured ones by 13% in the median and were mostly too high, most of all in the magnets Fe and FeSn, at 1.7 and 2.6 times the measured."}, "notes": ["BoltzTraP2 interpolated the bands from 1976 irreducible k-points. The sums over the Fermi surface are at 300 K, without spin–orbit coupling. The plasma frequency is Drude's, unscreened. All electrons are taken to have one mean free path λ, which isn't calculated. Correlations that make electrons heavier are left out."], "values": {"plasma_frequency_eV": 3.34, "rms_fermi_velocity_1e5_m_per_s": 3.28, "resistivity_times_mean_free_path_1e-16_ohm_m2": 15.7, "lowest_plasma_frequency_eV": 2.89, "highest_plasma_frequency_eV": 3.84, "resistivity_times_mean_free_path_along_best_axis_1e-16_ohm_m2": 13.5, "resistivity_times_mean_free_path_along_worst_axis_1e-16_ohm_m2": 18.0}, "structure": {"cell": {"a": 3.773, "b": 6.707, "c": 9.765}, "sites": [["Ba", "2a", 0, 0, 0], ["Ni", "2d", 0.5, 0, 0.5], ["Ni", "8l", 0, 0.1825, 0.3438], ["Ge", "4j", 0.5, 0, 0.2648]], "relaxed_in": "r²SCAN", "starting_structure": "a guess, made by putting other elements into a known structure and scaling its cell"}, "ground_state": {"method": "r²SCAN", "program": "dft", "energy_above_hull_meV_per_atom": 161, "magnetic_order": "none"}, "notes_on_the_results": {"notes": ["The plasma frequency is 3.84 eV along b, 3.22 along a and 2.89 along c, with a root mean square of 3.34. On their own k-mesh, these sums have 0.61 states per eV and atom at the Fermi level.", "The resistivity times λ is 13.5 × 10⁻¹⁶ Ω m² along b, 16.2 along a and 18.0 along c, with a harmonic mean of 15.7."]}, "run_times": {"this_property": ["r²SCAN single point with band energies (8 atoms, 384 k-points, bands at 102 k-points): 19 s on 4 vCPUs (AMD EPYC).", "r²SCAN single point with band energies, 7 runs (8 atoms, 384 k-points): from 14 s (bands at 283 k-points) to 19 s (bands at 988 k-points) on 16 vCPUs, summing to 1.8 min.", "BoltzTraP2, band interpolation and Boltzmann transport, 4 runs (8 atoms, 6 bands): from 4 s (102 irreducible k-points) to 20 s (1,976 irreducible k-points) on 4 vCPUs (AMD EPYC), summing to 33 s.", "Together these used 33 vCPU-minutes."]}}